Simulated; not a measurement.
{"material": "R-3c Ba₃W₂O₉(11-23) on C2/m Sc₂Si₂O₇(110)", "family": "junctions of semiconductors and insulators", "design": {"substrate": "Sc2Si2O7", "film": "Ba3W2O9", "fit": 1}, "method": "One abrupt interface between two stoichiometric slabs in vacuum, at 0 K, with the film strained to the substrate. Indices are on the axes of each space group's standard setting. Each crystal was relaxed beforehand in r²SCAN+rVV10 in VASP. The learned potential PET-MAD ranked its faces and endings, and with D3 chose the arrangement, and but for magnetic metals and some other magnets set the film's thinning and inner displacements and each slab's far face, which DFT holds as they are. r²SCAN+rVV10 in our DFT code (PAW, 480 eV, dipole correction) relaxed up to 6 Å on each side of the interface, and the same atoms of each slab alone, for up to three pairs of endings. The values are those of the pair with the highest work of separation less the cost of its two cuts, which is the potential's less what the bare slabs gain in DFT. Band edges are those of the unstrained bulk crystals in HSE06, plus any spin–orbit shift from r²SCAN in VASP, lined up by the atoms' potentials in each slab's middle, and followed to the interface along any field there.", "check_against_measurements": {"summary": "The valence offsets were compared with published measurements on 103 pairs, whatever face was measured, and the conduction offsets on 40, many of them derived from measured gaps. They were 0.91 and 0.93 eV off (root mean square). Half of the valence offsets were within 0.38 eV, but 19 missed by over 1 eV, and the worst by 3.9 eV. Sorted afterwards, those with a face that is said to be made neutral by a partly filled plane, or with a warning of a field, did no better than predicting no change, and those with a gap of over 6 eV were about 1.2 eV off. The work and the dipole are unchecked. About a fifth of the library was added after this comparison: most of its magnets, ordered alloys and semimetals, every crystal of over 24 atoms, and those with Pr, Nd or a noble gas.", "properties": {"valence offset": {"bar": "missed, with a mean error in a change of 0.92 eV, against a bar of 0.35 and 1.76 for predicting no change", "least_change_taken_as_resolved": "0.95 eV"}, "conduction offset": {"bar": "missed, with a mean error in a change of 0.70 eV, against a bar of 0.35 and 1.42 for predicting no change", "least_change_taken_as_resolved": "0.95 eV"}}}, "warnings": ["Only those faces of Ba₃W₂O₉ that have small cells were tried, so it may have one of lower energy.", "Nothing tests how far the two crystals would react in time, or whether this interface could be grown. Other faces, endings or oxygen contents can give very different values."], "caution": "Some of these results are doubtful; see the notes after them.", "substrate": {"formula": "Sc2Si2O7", "space_group": "C2/m", "lattice_lengths_A": [6.513, 8.496, 4.681], "face": "(110)", "cells_in_the_ending": 1, "outer_planes_before_relaxing": "O₂, Sc at 0.4 Å, Si at 0.9 Å, O at 1.6 Å", "on_the_relaxed_bare_face": "each element's outermost atom lies at a depth of 0.0 Å for O, 0.7 Å for Sc and 0.9 Å for Si", "hse06_gap_eV": 6.39, "r2scan_rvv10_gap_without_spin_orbit_coupling_eV": 4.94, "spin_orbit_coupling_included": false, "bare_ionisation_energy_eV": 8.66, "bare_electron_affinity_eV": 2.27}, "film": {"formula": "Ba3W2O9", "space_group": "R-3c", "lattice_lengths_A": [10.1, 10.1, 13.839], "face": "(11-23)", "cells_in_the_ending": 1, "outer_planes_before_relaxing": "O, WO₅ at 0.7 Å, Ba₃WO₃ at 1.8 Å, Ba₃WO₃ at 2.3 Å (the cut goes through a plane of WO₆, and leaves it partly filled, with O)", "on_the_relaxed_bare_face": "each element's outermost atom lies at a depth of 0.0 Å for O, 1.0 Å for W and 1.5 Å for Ba", "note": "The lattice lengths are the unstrained crystal's, and the bare levels the strained film's.", "hse06_gap_eV": 4.92, "r2scan_rvv10_gap_without_spin_orbit_coupling_eV": 3.89, "spin_orbit_coupling_included": true, "bare_ionisation_energy_eV": 7.31, "bare_electron_affinity_eV": 2.39}, "fit": "1 cell of Ba₃W₂O₉(11-23) on 5 of Sc₂Si₂O₇(110), with [01-1-1] along [1-1-2], in 124.2 Å² and 388 atoms; the film is strained by +4.9% and −1.1% in the plane and −1.7% along its normal", "values": {"valence_offset_eV": 0.55, "conduction_offset_eV": -0.92, "work_of_separation_J_per_m2": 1.03, "shortest_distance_across_A": 1.98, "interface_dipole_eV": -0.81, "alignment": "straddling (type I), with the lower conduction edge in Ba₃W₂O₉ and the higher valence edge in Ba₃W₂O₉"}, "standard_errors": {}, "definitions": {"valence_offset_eV": "The film's valence edge less the substrate's.", "conduction_offset_eV": "The film's conduction edge less the substrate's.", "work_of_separation_J_per_m2": "The energy to part the interface into two relaxed slabs, with the film still strained.", "shortest_distance_across_A": "The shortest distance between an atom of the substrate and one of the film.", "interface_dipole_eV": "How far joining raises the film's levels against the substrate's, from where a common vacuum level puts them."}, "search": ["the learned potential PET-MAD, with D3's dispersion, relaxed 32 placings, and has a work of separation of 1.05 J/m² for this one", "Sc₂Si₂O₇ ends, before relaxing and in one cell of its face, in O₂, Sc at 0.4 Å, Si at 0.9 Å, O at 1.6 Å", "Ba₃W₂O₉ ends, before relaxing and in one cell of its face, in O, WO₅ at 0.7 Å, Ba₃WO₃ at 1.8 Å, Ba₃WO₃ at 2.3 Å (the cut goes through a plane of WO₆, and leaves it partly filled, with O)"], "other_endings": [], "bonding": "shortest distance across 1.98 Å (W–O, the film's atom first); contacts within 1.17 times their covalent radii and 0.7 Å of both atoms' shortest: W–O 0.8 per nm² at 1.98 Å, O–Sc 4.0 per nm² at 2.01–2.34 Å, Ba–O 5.6 per nm² at 2.68–3.09 Å, Ba–Si 0.8 per nm² at 3.46 Å", "structure": {"cell_A": [[-5.398, 5.304, 0.0], [-12.61, -10.609, 0.0], [0.0, 0.0, 56.0]], "symbols": "O O Sc Si O O O Si Sc O O O O Sc Si O O O Si Sc O O O O Sc Si O O O Si Sc O O O O Sc Si O O O Si Sc O O O O Sc Si O O O Si Sc O O O O Sc Si O O O Si Sc O O O O Sc Si O O O Si Sc O O O O Sc Si O O O Si Sc O O O O Sc Si O O O Si Sc O O O O Sc Si O O O Si Sc O O O O Sc Si O O O Si Sc O O O O Sc Si O O O Si Sc O O O O Sc Si O O O Si Sc O O O O Sc Si O O O Si Sc O O O O Sc Si O O O Si Sc O O O O Sc Si O O O Si Sc O O O O Sc Si O O O Si Sc O O O O Sc Si O O O Si Sc O O O O Sc Si O O O Si Sc O O O O Sc Si O O O Si Sc O O O W O O O O O Ba O Ba Ba W O O O O W Ba Ba O Ba O O O O O O W W O O O O O O Ba O Ba Ba W O O O O W Ba Ba O Ba O O O O O O W W O O O O O O Ba O Ba Ba W O O O O W Ba Ba O Ba O O O O O O W W O O O O O O Ba O Ba Ba W O O O O W Ba Ba O Ba O O O O O O W W O O O O O O Ba O Ba Ba W O O O O W Ba Ba O Ba O O O O O O W W O O O O O O Ba O Ba Ba W O O O O W Ba Ba O Ba O O O O O W O", "substrate_atoms": 220, "positions_from_the_learned_potential_A": [[-10.7, -5.02, 7.53], [-13.72, -2.71, 7.3], [-12.3, -1.47, 7.97], [-9.94, -3.74, 8.18], [-11.05, -2.75, 8.95], [-8.98, -4.29, 9.38], [-12.94, -1.16, 9.83], [-8.43, -5.28, 10.52], [-11.53, -2.42, 10.96], [-10.41, -0.65, 11.31], [-12.2, -4.33, 11.47], [-10.13, -3.17, 12.46], [-12.67, -1.5, 12.46], [-10.8, -5.11, 12.89], [-9.2, -2.15, 13.32], [-10.13, -1.03, 14.06], [-13.14, -3.0, 14.46], [-11.46, -4.97, 14.86], [-12.39, -3.85, 15.6], [-10.8, -0.89, 16.03], [-8.92, -4.5, 16.47], [-11.46, -2.83, 16.47], [-9.42, -1.67, 17.54], [-6.55, -5.31, 17.54], [-10.08, -3.6, 17.97], [-7.77, -5.95, 18.41], [-13.38, -4.83, 19.15], [-12.42, -1.5, 19.55], [-10.74, -3.47, 19.95], [-11.67, -2.35, 20.69], [-9.36, -4.7, 21.12], [-12.9, -2.95, 21.57], [-10.73, -1.31, 21.51], [-8.01, -5.49, 22.69], [-10.48, -3.79, 22.66], [-9.31, -2.03, 22.92], [-11.71, -4.52, 23.45], [-12.56, -3.41, 24.3], [-6.69, -5.24, 24.95], [-9.83, -1.34, 24.69], [-10.83, -0.56, 25.71], [-13.08, -2.99, 26.42], [-11.23, -1.87, 26.61], [-9.9, -4.82, 26.47], [-6.02, -5.02, 7.53], [-9.04, -2.71, 7.3], [-7.62, -1.47, 7.97], [-5.26, -3.74, 8.18], [-6.37, -2.75, 8.95], [-9.69, 1.01, 9.38], [-8.26, -1.16, 9.83], [-9.15, 0.02, 10.52], [-6.85, -2.42, 10.96], [-5.73, -0.65, 11.31], [-7.51, -4.33, 11.47], [-5.45, -3.17, 12.46], [-7.99, -1.5, 12.46], [-6.11, -5.11, 12.89], [-4.52, -2.15, 13.32], [-5.45, -1.03, 14.06], [-8.45, -3.0, 14.46], [-6.78, -4.97, 14.86], [-7.7, -3.85, 15.6], [-6.11, -0.89, 16.03], [-9.64, 0.81, 16.47], [-6.78, -2.83, 16.47], [-4.74, -1.67, 17.54], [-7.27, -0.0, 17.54], [-5.4, -3.6, 17.97], [-8.49, -0.65, 18.41], [-8.7, -4.83, 19.15], [-7.74, -1.5, 19.55], [-6.06, -3.47, 19.95], [-6.99, -2.35, 20.69], [-10.08, 0.61, 21.12], [-8.18, -3.04, 21.52], [-6.06, -1.34, 21.56], [-8.64, -0.1, 22.39], [-5.85, -3.87, 22.82], [-4.67, -2.13, 23.06], [-7.18, -4.43, 23.62], [-8.16, -3.28, 24.23], [-7.16, -0.27, 24.39], [-5.13, -1.71, 25.05], [-6.27, -0.69, 25.65], [-9.28, -2.92, 26.0], [-7.37, -1.61, 26.49], [-10.03, 0.54, 26.57], [-6.74, 0.29, 7.53], [-4.36, -2.71, 7.3], [-2.94, -1.47, 7.97], [-5.98, 1.57, 8.18], [-7.08, 2.56, 8.95], [-5.01, 1.01, 9.38], [-3.58, -1.16, 9.83], [-4.47, 0.02, 10.52], [-7.57, 2.89, 10.96], [-1.05, -0.65, 11.31], [-8.23, 0.98, 11.47], [-6.17, 2.13, 12.46], [-3.3, -1.5, 12.46], [-6.83, 0.2, 12.89], [-5.24, 3.16, 13.32], [-6.17, 4.28, 14.06], [-3.77, -3.0, 14.46], [-7.49, 0.33, 14.86], [-8.42, 1.45, 15.6], [-1.43, -0.89, 16.03], [-4.96, 0.81, 16.47], [-7.49, 2.48, 16.47], [-5.45, 3.63, 17.54], [-2.59, -0.0, 17.54], [-6.11, 1.7, 17.97], [-3.81, -0.65, 18.41], [-9.42, 0.47, 19.15], [-3.06, -1.5, 19.55], [-6.78, 1.83, 19.95], [-7.7, 2.95, 20.69], [-5.4, 0.61, 21.12], [-3.54, -2.97, 21.56], [-6.75, 3.97, 21.55], [-3.98, -0.21, 22.53], [-6.51, 1.52, 22.68], [-5.34, 3.19, 23.08], [-7.8, 0.85, 23.42], [-8.67, 1.95, 24.25], [-2.34, -0.27, 24.54], [-5.68, 3.52, 25.2], [-1.45, -0.8, 25.81], [-3.96, -2.89, 26.26], [-2.38, -1.71, 26.78], [-5.65, 0.59, 26.39], [-2.05, 0.29, 7.53], [-5.08, 2.59, 7.3], [-16.26, -6.77, 7.97], [-13.91, -9.04, 8.18], [-15.01, -8.05, 8.95], [-12.94, -9.6, 9.38], [-4.29, 4.14, 9.83], [-17.79, -5.28, 10.52], [-15.49, -7.72, 10.96], [-14.38, -5.95, 11.31], [-3.55, 0.98, 11.47], [-14.1, -8.48, 12.46], [-4.02, 3.8, 12.46], [-2.15, 0.2, 12.89], [-13.17, -7.45, 13.32], [-14.1, -6.33, 14.06], [-4.49, 2.3, 14.46], [-2.81, 0.33, 14.86], [-3.74, 1.45, 15.6], [-14.76, -6.2, 16.03], [-12.89, -9.8, 16.47], [-2.81, 2.48, 16.47], [-13.38, -6.98, 17.54], [-15.91, -5.31, 17.54], [-14.04, -8.91, 17.97], [-17.13, -5.95, 18.41], [-4.74, 0.47, 19.15], [-16.38, -6.8, 19.55], [-2.1, 1.83, 19.95], [-3.02, 2.95, 20.69], [-0.72, 0.61, 21.12], [-4.24, 2.31, 21.56], [-14.7, -6.63, 21.53], [-17.32, -5.52, 22.65], [-1.82, 1.47, 22.66], [-13.23, -7.33, 22.88], [-3.02, 0.73, 23.45], [-3.92, 1.86, 24.21], [-15.96, -5.36, 24.91], [-13.63, -6.63, 24.66], [-14.7, -5.97, 25.71], [-4.4, 2.17, 26.14], [-15.04, -7.44, 26.39], [-0.87, 0.5, 26.6], [-15.38, -5.02, 7.53], [-13.01, -8.01, 7.3], [-11.58, -6.77, 7.97], [-14.62, -3.74, 8.18], [-10.33, -8.05, 8.95], [-13.66, -4.29, 9.38], [-12.22, -6.47, 9.83], [-13.11, -5.28, 10.52], [-10.81, -7.72, 10.96], [-9.69, -5.95, 11.31], [-11.48, -9.63, 11.47], [-14.81, -3.17, 12.46], [-11.95, -6.81, 12.46], [-15.48, -5.11, 12.89], [-13.89, -2.15, 13.32], [-9.42, -6.33, 14.06], [-12.42, -8.3, 14.46], [-16.14, -4.97, 14.86], [-11.67, -9.16, 15.6], [-10.08, -6.2, 16.03], [-13.6, -4.5, 16.47], [-10.74, -8.13, 16.47], [-8.7, -6.98, 17.54], [-11.23, -5.31, 17.54], [-14.76, -3.6, 17.97], [-12.45, -5.95, 18.41], [-12.66, -10.14, 19.15], [-11.7, -6.8, 19.55], [-15.42, -3.47, 19.95], [-10.95, -7.66, 20.69], [-14.04, -4.7, 21.12], [-12.14, -8.36, 21.51], [-10.01, -6.66, 21.57], [-12.58, -5.42, 22.37], [-15.16, -3.9, 22.81], [-14.02, -2.14, 23.18], [-16.45, -4.5, 23.61], [-12.06, -8.66, 24.19], [-11.06, -5.7, 24.36], [-9.16, -7.2, 25.22], [-10.38, -6.22, 25.76], [-12.99, -8.23, 25.92], [-11.5, -7.06, 26.65], [-13.95, -4.85, 26.6], [-6.25, 0.9, 48.7], [-7.61, 1.49, 47.73], [-9.02, 0.42, 47.78], [-2.58, -2.09, 48.0], [-10.8, -2.01, 47.64], [-11.94, -4.78, 47.51], [-1.68, 0.65, 47.33], [-4.16, -0.01, 47.24], [-15.33, -7.59, 46.81], [-14.6, -5.1, 46.35], [-6.62, -5.22, 46.53], [-11.36, -3.35, 46.6], [-5.75, -2.34, 46.54], [-13.18, -2.47, 46.42], [-12.1, -8.99, 46.26], [-6.93, 1.4, 46.07], [-13.96, -8.61, 46.1], [-10.84, -6.67, 45.77], [-5.89, 4.07, 45.99], [-9.7, -3.96, 46.04], [-8.46, -1.44, 45.9], [-11.18, -1.88, 44.93], [-12.18, -4.22, 44.86], [-13.34, -7.01, 45.17], [-1.81, 0.98, 44.69], [-9.93, 1.0, 44.92], [-3.45, -1.69, 44.98], [-5.05, -2.55, 44.88], [-13.1, -2.46, 44.36], [-14.71, -3.32, 44.33], [-8.19, -6.02, 44.38], [-16.25, -5.97, 44.29], [-4.65, 2.0, 44.25], [-6.95, -3.22, 44.26], [-5.99, -0.87, 44.24], [-9.89, -3.78, 43.22], [-8.49, -1.21, 43.23], [-7.34, 1.5, 43.28], [-12.25, -9.16, 43.13], [-4.07, 3.29, 43.14], [-11.02, -6.46, 43.14], [-6.02, 4.06, 43.1], [-4.94, -2.65, 42.79], [-12.51, -2.7, 42.66], [-6.89, -1.89, 42.68], [-3.59, -0.1, 42.68], [-11.3, -0.01, 42.68], [-15.07, -7.92, 42.56], [-13.63, -5.45, 42.67], [-16.66, -6.0, 41.56], [-5.05, 2.26, 41.59], [-6.26, -0.61, 41.56], [-7.37, -3.22, 41.55], [-15.34, -3.18, 41.49], [-8.81, -5.86, 41.45], [-10.4, -6.74, 41.45], [-5.99, 4.03, 41.02], [-7.57, 3.15, 41.03], [-1.04, 0.47, 40.99], [-9.01, 0.51, 40.93], [-10.13, -2.1, 40.92], [-12.33, -7.33, 40.91], [-11.35, -4.98, 40.9], [-15.32, -7.87, 39.83], [-13.88, -5.33, 39.9], [-12.78, -2.61, 39.89], [-5.02, -2.67, 39.83], [-9.5, -0.81, 39.8], [-3.8, 0.04, 39.8], [-11.43, -0.02, 39.74], [-10.36, -6.79, 39.39], [-5.37, 3.76, 39.33], [-12.29, -5.99, 39.34], [-9.0, -4.2, 39.25], [-11.37, -9.45, 39.3], [-7.92, -1.48, 39.23], [-6.47, 1.06, 39.31], [-9.45, 0.52, 38.22], [-10.45, -1.84, 38.24], [-11.66, -4.71, 38.21], [-12.78, -7.32, 38.2], [-2.74, -1.97, 38.14], [-1.61, 0.65, 38.1], [-3.19, -0.23, 38.11], [-11.39, -0.07, 37.68], [-7.58, -6.25, 37.68], [-6.45, -3.63, 37.64], [-14.42, -3.59, 37.58], [-15.54, -6.2, 37.58], [-5.13, -0.82, 37.56], [-4.14, 1.53, 37.55], [-8.11, -1.36, 36.48], [-6.67, 1.18, 36.55], [-5.58, 3.9, 36.54], [-10.42, -6.76, 36.48], [-14.91, -4.91, 36.45], [-9.21, -4.06, 36.45], [-11.44, -9.42, 36.39], [-3.16, -0.28, 36.04], [-10.78, -0.34, 35.98], [-5.09, 0.52, 35.99], [-14.4, -8.3, 35.9], [-4.17, -2.94, 35.95], [-13.33, -5.58, 35.88], [-11.87, -3.04, 35.96], [-14.86, -3.58, 34.87], [-15.86, -5.93, 34.89], [-4.46, 1.8, 34.86], [-5.57, -0.81, 34.86], [-8.15, -6.07, 34.79], [-7.01, -3.45, 34.75], [-8.6, -4.32, 34.76], [-11.4, -9.47, 34.33], [-0.38, 0.26, 34.33], [-11.86, -7.73, 34.29], [-7.21, 2.92, 34.23], [-8.34, 0.31, 34.23], [-10.54, -4.92, 34.21], [-9.55, -2.56, 34.2], [-13.53, -5.45, 33.07], [-12.09, -2.93, 33.15], [-10.89, -0.18, 33.2], [-3.34, -0.32, 33.11], [-7.67, 1.56, 33.11], [-14.76, -8.22, 33.16], [-4.18, -2.92, 33.0], [-8.58, -4.38, 32.7], [-16.17, -4.41, 32.64], [-10.49, -3.6, 32.6], [-7.25, -1.92, 32.45], [-9.52, -7.01, 32.66], [-6.07, 0.88, 32.57], [-4.79, 3.45, 32.68], [-7.59, 2.86, 31.51], [-8.58, 0.51, 31.58], [-9.9, -2.32, 31.45], [-11.01, -4.92, 31.48], [-1.06, 0.47, 31.39], [-12.7, -7.51, 31.37], [-14.26, -8.43, 31.44], [-4.06, -3.04, 30.89], [-5.67, -3.85, 30.99], [-4.51, -1.29, 30.73], [-12.64, -1.4, 30.47], [-13.9, -4.12, 30.52], [-3.52, 1.56, 30.87], [-15.27, -6.69, 30.99], [-6.22, 0.98, 29.85], [-5.17, 3.56, 29.9], [-16.64, -4.24, 30.1], [-9.49, -4.84, 29.14], [-13.53, -2.61, 29.52], [-7.22, -1.48, 29.69], [-9.9, -7.35, 29.96], [-14.25, -8.36, 29.33], [-8.8, 1.82, 29.26], [-3.49, 3.07, 29.35], [-12.96, -6.04, 28.98], [-2.39, -0.42, 29.13], [-12.26, -3.58, 28.49], [-10.32, -0.65, 29.14], [-8.54, -7.13, 27.85], [-15.7, -6.04, 28.49], [-4.07, 1.78, 28.15], [-6.91, -4.21, 28.55], [-5.25, -2.12, 27.75], [-6.98, -2.47, 28.23], [-8.9, -2.64, 27.96]], "relaxed_positions_A": [[-10.7, -5.02, 7.53], [-13.72, -2.71, 7.3], [-12.3, -1.47, 7.97], [-9.94, -3.74, 8.18], [-11.05, -2.75, 8.95], [-8.98, -4.29, 9.38], [-12.94, -1.16, 9.83], [-8.43, -5.28, 10.52], [-11.53, -2.42, 10.96], [-10.41, -0.65, 11.31], [-12.2, -4.33, 11.47], [-10.13, -3.17, 12.46], [-12.67, -1.5, 12.46], [-10.8, -5.11, 12.89], [-9.2, -2.15, 13.32], [-10.13, -1.03, 14.06], [-13.14, -3.0, 14.46], [-11.46, -4.97, 14.86], [-12.39, -3.85, 15.6], [-10.8, -0.89, 16.03], [-8.92, -4.5, 16.47], [-11.46, -2.83, 16.47], [-9.42, -1.67, 17.54], [-6.55, -5.31, 17.54], [-10.08, -3.6, 17.97], [-7.77, -5.95, 18.41], [-13.38, -4.83, 19.15], [-12.42, -1.5, 19.55], [-10.74, -3.47, 19.95], [-11.67, -2.35, 20.69], [-9.36, -4.7, 21.12], [-12.9, -2.95, 21.58], [-10.73, -1.31, 21.51], [-8.01, -5.49, 22.7], [-10.47, -3.8, 22.67], [-9.3, -2.03, 22.92], [-11.71, -4.53, 23.45], [-12.56, -3.42, 24.3], [-6.7, -5.25, 24.95], [-9.83, -1.35, 24.7], [-10.83, -0.57, 25.72], [-13.09, -2.99, 26.41], [-11.25, -1.87, 26.62], [-9.9, -4.84, 26.47], [-6.02, -5.02, 7.53], [-9.04, -2.71, 7.3], [-7.62, -1.47, 7.97], [-5.26, -3.74, 8.18], [-6.37, -2.75, 8.95], [-9.69, 1.01, 9.38], [-8.26, -1.16, 9.83], [-9.15, 0.02, 10.52], [-6.85, -2.42, 10.96], [-5.73, -0.65, 11.31], [-7.51, -4.33, 11.47], [-5.45, -3.17, 12.46], [-7.99, -1.5, 12.46], [-6.11, -5.11, 12.89], [-4.52, -2.15, 13.32], [-5.45, -1.03, 14.06], [-8.45, -3.0, 14.46], [-6.78, -4.97, 14.86], [-7.7, -3.85, 15.6], [-6.11, -0.89, 16.03], [-9.64, 0.81, 16.47], [-6.78, -2.83, 16.47], [-4.74, -1.67, 17.54], [-7.27, -0.0, 17.54], [-5.4, -3.6, 17.97], [-8.49, -0.65, 18.41], [-8.7, -4.83, 19.15], [-7.74, -1.5, 19.55], [-6.06, -3.47, 19.95], [-6.99, -2.35, 20.69], [-10.08, 0.61, 21.12], [-8.18, -3.04, 21.53], [-6.05, -1.35, 21.56], [-8.64, -0.1, 22.4], [-5.85, -3.87, 22.82], [-4.67, -2.13, 23.06], [-7.18, -4.43, 23.62], [-8.16, -3.28, 24.24], [-7.15, -0.3, 24.37], [-5.11, -1.72, 25.05], [-6.26, -0.71, 25.64], [-9.28, -2.93, 26.0], [-7.35, -1.61, 26.49], [-10.03, 0.53, 26.59], [-6.74, 0.29, 7.53], [-4.36, -2.71, 7.3], [-2.94, -1.47, 7.97], [-5.98, 1.57, 8.18], [-7.08, 2.56, 8.95], [-5.01, 1.01, 9.38], [-3.58, -1.16, 9.83], [-4.47, 0.02, 10.52], [-7.57, 2.89, 10.96], [-1.05, -0.65, 11.31], [-8.23, 0.98, 11.47], [-6.17, 2.13, 12.46], [-3.3, -1.5, 12.46], [-6.83, 0.2, 12.89], [-5.24, 3.16, 13.32], [-6.17, 4.28, 14.06], [-3.77, -3.0, 14.46], [-7.49, 0.33, 14.86], [-8.42, 1.45, 15.6], [-1.43, -0.89, 16.03], [-4.96, 0.81, 16.47], [-7.49, 2.48, 16.47], [-5.45, 3.63, 17.54], [-2.59, -0.0, 17.54], [-6.11, 1.7, 17.97], [-3.81, -0.65, 18.41], [-9.42, 0.47, 19.15], [-3.06, -1.5, 19.55], [-6.78, 1.83, 19.95], [-7.7, 2.95, 20.69], [-5.4, 0.61, 21.12], [-3.53, -2.98, 21.56], [-6.75, 3.96, 21.55], [-3.98, -0.21, 22.54], [-6.51, 1.52, 22.68], [-5.35, 3.19, 23.08], [-7.79, 0.84, 23.43], [-8.67, 1.93, 24.26], [-2.34, -0.28, 24.55], [-5.68, 3.52, 25.2], [-1.45, -0.8, 25.81], [-3.95, -2.9, 26.26], [-2.38, -1.71, 26.79], [-5.65, 0.58, 26.38], [-2.05, 0.29, 7.53], [-5.08, 2.59, 7.3], [-16.26, -6.77, 7.97], [-13.91, -9.04, 8.18], [-15.01, -8.05, 8.95], [-12.94, -9.6, 9.38], [-4.29, 4.14, 9.83], [-17.79, -5.28, 10.52], [-15.49, -7.72, 10.96], [-14.38, -5.95, 11.31], [-3.55, 0.98, 11.47], [-14.1, -8.48, 12.46], [-4.02, 3.8, 12.46], [-2.15, 0.2, 12.89], [-13.17, -7.45, 13.32], [-14.1, -6.33, 14.06], [-4.49, 2.3, 14.46], [-2.81, 0.33, 14.86], [-3.74, 1.45, 15.6], [-14.76, -6.2, 16.03], [-12.89, -9.8, 16.47], [-2.81, 2.48, 16.47], [-13.38, -6.98, 17.54], [-15.91, -5.31, 17.54], [-14.04, -8.91, 17.97], [-17.13, -5.95, 18.41], [-4.74, 0.47, 19.15], [-16.38, -6.8, 19.55], [-2.1, 1.83, 19.95], [-3.02, 2.95, 20.69], [-0.72, 0.61, 21.12], [-4.23, 2.31, 21.56], [-14.7, -6.63, 21.53], [-17.32, -5.52, 22.65], [-1.81, 1.47, 22.66], [-13.23, -7.33, 22.88], [-3.02, 0.73, 23.45], [-3.92, 1.86, 24.21], [-15.96, -5.37, 24.91], [-13.63, -6.64, 24.67], [-14.69, -5.98, 25.71], [-4.4, 2.17, 26.13], [-15.04, -7.44, 26.41], [-0.87, 0.49, 26.6], [-15.38, -5.02, 7.53], [-13.01, -8.01, 7.3], [-11.58, -6.77, 7.97], [-14.62, -3.74, 8.18], [-10.33, -8.05, 8.95], [-13.66, -4.29, 9.38], [-12.22, -6.47, 9.83], [-13.11, -5.28, 10.52], [-10.81, -7.72, 10.96], [-9.69, -5.95, 11.31], [-11.48, -9.63, 11.47], [-14.81, -3.17, 12.46], [-11.95, -6.81, 12.46], [-15.48, -5.11, 12.89], [-13.89, -2.15, 13.32], [-9.42, -6.33, 14.06], [-12.42, -8.3, 14.46], [-16.14, -4.97, 14.86], [-11.67, -9.16, 15.6], [-10.08, -6.2, 16.03], [-13.6, -4.5, 16.47], [-10.74, -8.13, 16.47], [-8.7, -6.98, 17.54], [-11.23, -5.31, 17.54], [-14.76, -3.6, 17.97], [-12.45, -5.95, 18.41], [-12.66, -10.14, 19.15], [-11.7, -6.8, 19.55], [-15.42, -3.47, 19.95], [-10.95, -7.66, 20.69], [-14.04, -4.7, 21.12], [-12.14, -8.37, 21.51], [-10.01, -6.67, 21.57], [-12.58, -5.42, 22.38], [-15.16, -3.9, 22.82], [-14.03, -2.14, 23.17], [-16.45, -4.51, 23.61], [-12.05, -8.66, 24.19], [-11.06, -5.72, 24.36], [-9.16, -7.21, 25.22], [-10.38, -6.23, 25.76], [-12.99, -8.24, 25.92], [-11.5, -7.06, 26.66], [-13.95, -4.86, 26.61], [-6.25, 0.91, 48.71], [-7.62, 1.5, 47.74], [-9.02, 0.42, 47.79], [-2.59, -2.08, 48.0], [-10.8, -2.01, 47.64], [-11.94, -4.77, 47.52], [-1.69, 0.65, 47.33], [-4.17, -0.0, 47.24], [-15.33, -7.58, 46.81], [-14.6, -5.1, 46.35], [-6.62, -5.21, 46.53], [-11.36, -3.35, 46.61], [-5.76, -2.33, 46.54], [-13.19, -2.47, 46.43], [-12.1, -8.99, 46.27], [-6.94, 1.4, 46.08], [-13.96, -8.6, 46.11], [-10.84, -6.67, 45.78], [-5.9, 4.07, 46.0], [-9.71, -3.96, 46.04], [-8.46, -1.43, 45.9], [-11.19, -1.87, 44.94], [-12.18, -4.22, 44.87], [-13.34, -7.0, 45.17], [-1.81, 0.99, 44.7], [-9.94, 1.01, 44.92], [-3.45, -1.69, 44.98], [-5.05, -2.54, 44.89], [-13.11, -2.46, 44.36], [-14.72, -3.31, 44.34], [-8.2, -6.02, 44.38], [-16.25, -5.97, 44.29], [-4.65, 2.01, 44.25], [-6.96, -3.22, 44.26], [-5.99, -0.87, 44.24], [-9.89, -3.77, 43.22], [-8.49, -1.21, 43.23], [-7.34, 1.51, 43.28], [-12.25, -9.16, 43.14], [-4.07, 3.3, 43.14], [-11.03, -6.46, 43.14], [-6.03, 4.07, 43.1], [-4.95, -2.65, 42.79], [-12.52, -2.7, 42.66], [-6.89, -1.89, 42.69], [-3.59, -0.09, 42.69], [-11.3, 0.0, 42.68], [-15.07, -7.92, 42.56], [-13.63, -5.45, 42.67], [-16.66, -5.99, 41.57], [-5.05, 2.27, 41.59], [-6.26, -0.61, 41.56], [-7.37, -3.21, 41.56], [-15.34, -3.18, 41.49], [-8.81, -5.86, 41.45], [-10.4, -6.73, 41.46], [-5.99, 4.03, 41.03], [-7.58, 3.16, 41.04], [-1.05, 0.48, 40.99], [-9.01, 0.51, 40.93], [-10.14, -2.09, 40.93], [-12.34, -7.32, 40.92], [-11.35, -4.97, 40.9], [-15.32, -7.87, 39.83], [-13.88, -5.33, 39.9], [-12.78, -2.6, 39.89], [-5.02, -2.66, 39.84], [-9.51, -0.81, 39.8], [-3.81, 0.05, 39.8], [-11.43, -0.01, 39.75], [-10.36, -6.78, 39.39], [-5.38, 3.77, 39.34], [-12.29, -5.99, 39.34], [-9.0, -4.19, 39.25], [-11.37, -9.44, 39.31], [-7.92, -1.47, 39.23], [-6.47, 1.07, 39.31], [-9.46, 0.52, 38.22], [-10.46, -1.83, 38.24], [-11.66, -4.7, 38.21], [-12.78, -7.31, 38.21], [-2.74, -1.97, 38.14], [-1.61, 0.65, 38.1], [-3.2, -0.22, 38.11], [-11.39, -0.07, 37.68], [-7.58, -6.24, 37.69], [-6.45, -3.62, 37.64], [-14.42, -3.58, 37.58], [-15.54, -6.19, 37.58], [-5.13, -0.81, 37.57], [-4.15, 1.54, 37.55], [-8.11, -1.36, 36.48], [-6.67, 1.18, 36.55], [-5.58, 3.91, 36.54], [-10.43, -6.76, 36.49], [-14.91, -4.91, 36.45], [-9.21, -4.05, 36.46], [-11.44, -9.42, 36.4], [-3.16, -0.27, 36.04], [-10.78, -0.33, 35.99], [-5.09, 0.52, 35.99], [-14.41, -8.29, 35.9], [-4.17, -2.93, 35.96], [-13.33, -5.57, 35.89], [-11.88, -3.03, 35.96], [-14.86, -3.58, 34.87], [-15.86, -5.93, 34.89], [-4.46, 1.81, 34.86], [-5.58, -0.8, 34.86], [-8.15, -6.07, 34.8], [-7.02, -3.44, 34.75], [-8.6, -4.32, 34.76], [-11.4, -9.47, 34.33], [-0.38, 0.27, 34.34], [-11.86, -7.72, 34.3], [-7.21, 2.93, 34.23], [-8.34, 0.32, 34.23], [-10.54, -4.91, 34.22], [-9.55, -2.56, 34.2], [-13.52, -5.45, 33.08], [-12.09, -2.93, 33.15], [-10.9, -0.18, 33.2], [-3.34, -0.32, 33.12], [-7.67, 1.57, 33.11], [-14.75, -8.2, 33.17], [-4.19, -2.92, 33.0], [-8.58, -4.38, 32.7], [-16.17, -4.41, 32.65], [-10.49, -3.6, 32.59], [-7.23, -1.91, 32.45], [-9.51, -7.01, 32.66], [-6.07, 0.88, 32.59], [-4.8, 3.46, 32.68], [-7.59, 2.86, 31.52], [-8.58, 0.51, 31.59], [-9.91, -2.31, 31.45], [-11.02, -4.92, 31.49], [-1.05, 0.47, 31.41], [-12.7, -7.5, 31.37], [-14.26, -8.43, 31.46], [-4.06, -3.04, 30.9], [-5.67, -3.85, 30.99], [-4.52, -1.29, 30.74], [-12.64, -1.4, 30.48], [-13.9, -4.13, 30.52], [-3.52, 1.56, 30.89], [-15.28, -6.69, 30.99], [-6.22, 0.96, 29.87], [-5.17, 3.54, 29.91], [-16.64, -4.23, 30.11], [-9.48, -4.85, 29.13], [-13.52, -2.62, 29.53], [-7.23, -1.49, 29.7], [-9.9, -7.35, 29.98], [-14.25, -8.37, 29.34], [-8.8, 1.82, 29.27], [-3.49, 3.08, 29.36], [-12.95, -6.05, 28.96], [-2.38, -0.44, 29.14], [-12.25, -3.57, 28.51], [-10.31, -0.66, 29.14], [-8.58, -7.16, 27.87], [-15.72, -6.04, 28.48], [-4.06, 1.78, 28.16], [-6.91, -4.22, 28.53], [-5.25, -2.13, 27.75], [-6.97, -2.47, 28.23], [-8.9, -2.64, 27.96]], "largest_force_eV_per_A": 0.013}, "notes_on_the_results": {"warnings": ["Ba₃W₂O₉'s bare levels, and so the dipole, are those of its partly filled plane, and may be far from a real surface's. So may the line-up, where the crystals hardly bond.", "The joined cell has rearranged, moving an atom of O in Sc₂Si₂O₇ by 1.3 Å and an atom of O in Ba₃W₂O₉ by 2.8 Å, and another search could end elsewhere.", "Alone, the slab of Ba₃W₂O₉ has rearranged, moving an atom of O by 1.2 Å. Its bare levels are that slab's, and the work is measured against it."]}, "run_times": ["structure search with the learned potential PET-MAD and D3 (388 atoms): 1,713 s on 16 vCPUs (Intel Xeon).", "r²SCAN+rVV10 potentials and edges of a bulk crystal in our DFT code, 2 runs (11 to 28 atoms): 5 to 11 s each on 16 vCPUs (AMD EPYC, Intel Xeon).", "HSE06 band edges of a bulk crystal in our DFT code (11 atoms): 7 s on 16 vCPUs (AMD EPYC).", "HSE06 band edges of a bulk crystal in our DFT code (28 atoms): 9 s on 60 vCPUs (AMD EPYC).", "r²SCAN+rVV10 relaxation of a slab in our DFT code, 3 runs (168 to 388 atoms): 302 to 4,633 s each on 16 vCPUs (Intel Xeon).", "r²SCAN+rVV10 single point of a slab in our DFT code (388 atoms): 664 s on 60 vCPUs (Intel Xeon).", "r²SCAN+rVV10 single point of a slab in our DFT code, 2 runs (168 to 220 atoms): 239 to 438 s each on 16 vCPUs (Intel Xeon)."]}